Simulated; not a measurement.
{"series": "Adsorption of single atoms on amorphous Ta₂O₅ with 4.7 OH per nm²", "what_changes": "the element", "about": "These values are gathered from the members' own records, and the series may have further members that aren't given here. A pair of members is compared in the methods that have both. The methods disagree on it if two put it in opposite orders, each by more than any stated margin, and it's otherwise too close to tell if one is within that margin. Signs are counted likewise. A percentage is null where the mean size is within the margin. Agreement between methods doesn't show that they're right.", "quantities": [{"quantity": "adsorption energy, in eV", "methods_and_checks": ["Plane-wave PAW DFT, with one adsorbate in a periodic slab's cell. A learned potential proposed the poses, r²SCAN+rVV10 relaxed the best, and the other functionals took its lowest structure, which they relaxed again on metals and left as it was elsewhere, so another form may be lower in them. Each value is for the lowest structure found in which the adsorbate stays whole, counted from the clean slab and the free adsorbate, and is negative for binding. A member that reacted in every start, or in effect in its lowest structure, is missing. Reactions weren't searched for and no barrier was calculated, so a member with no remark on a lower product may be only metastable too. Members can also differ in their cell, as each one's coverage shows, and unlike surfaces in their slab's thickness and in how fully they're ended."], "members": [{"member": "H", "note": "0.8 per nm²; H bonded to the surface's O at 0.97 Å, reaching below the outermost atoms; counted from a metastable form of the clean slab; its class is unchecked against measurements", "r²SCAN+rVV10": -1.64, "rev-vdW-DF2": -1.71, "RPBE-D3": -1.54, "HSE06-D3": -1.66, "ωB97M-V": -1.74}, {"member": "N", "note": "0.8 per nm²; N bonded to the surface's Ta at 2.00 Å, with 1 Ta–O bond of the slab opened, reaching below the outermost atoms; counted from a metastable form of the clean slab; its class is unchecked against measurements", "r²SCAN+rVV10": -1.52, "rev-vdW-DF2": -1.89, "RPBE-D3": -1.73, "HSE06-D3": -1.6, "ωB97M-V": -1.38}, {"member": "O", "note": "0.8 per nm²; O bonded to the surface's Ta at 1.94 Å, with 1 O–H bond of the slab opened, reaching below the outermost atoms; counted from a metastable form of the clean slab; its class is unchecked against measurements", "r²SCAN+rVV10": -2.19, "rev-vdW-DF2": -2.55, "RPBE-D3": -2.19, "HSE06-D3": -2.0, "ωB97M-V": -2.01}, {"member": "F", "note": "0.8 per nm²; F bonded to the surface's Ta at 1.91 Å; counted from a metastable form of the clean slab; its class is unchecked against measurements", "r²SCAN+rVV10": -2.49, "rev-vdW-DF2": -2.71, "RPBE-D3": -2.51, "HSE06-D3": -2.1, "ωB97M-V": -2.07}, {"member": "Cl", "note": "0.8 per nm²; Cl bonded to the surface's Ta at 2.46 Å, reaching below the outermost atoms; counted from a metastable form of the clean slab; its class is unchecked against measurements", "r²SCAN+rVV10": -0.96, "rev-vdW-DF2": -0.98, "RPBE-D3": -0.97, "HSE06-D3": -0.72, "ωB97M-V": -0.49}], "agreement": {"margin": 0.05, "all methods": {"on_each_member's_sign": {"agree": 5, "disagree": 0}, "on_each_pair's_order": {"agree": 9, "disagree": 1}}, "rev-vdW-DF2 against r²SCAN+rVV10": {"on_each_member's_sign": {"agree": 5, "disagree": 0}, "on_each_pair's_order": {"agree": 9, "disagree": 1}, "mean_difference": -0.208, "mean_absolute_difference_as_percent_of_the_mean_size": 11.8, "mean_absolute_difference_in_changes_between_members_as_percent_of_their_mean_size": 26.5}, "RPBE-D3 against r²SCAN+rVV10": {"on_each_member's_sign": {"agree": 5, "disagree": 0}, "on_each_pair's_order": {"agree": 9, "disagree": 1}, "mean_difference": -0.028, "mean_absolute_difference_as_percent_of_the_mean_size": 3.9, "mean_absolute_difference_in_changes_between_members_as_percent_of_their_mean_size": 17.2}, "HSE06-D3 against r²SCAN+rVV10": {"on_each_member's_sign": {"agree": 5, "disagree": 0}, "on_each_pair's_order": {"agree": 10, "disagree": 0}, "mean_difference": 0.144, "mean_absolute_difference_as_percent_of_the_mean_size": 10.5, "mean_absolute_difference_in_changes_between_members_as_percent_of_their_mean_size": 32.2}, "ωB97M-V against r²SCAN+rVV10": {"on_each_member's_sign": {"agree": 5, "disagree": 0}, "on_each_pair's_order": {"agree": 10, "disagree": 0}, "mean_difference": 0.222, "mean_absolute_difference_as_percent_of_the_mean_size": 14.9, "mean_absolute_difference_in_changes_between_members_as_percent_of_their_mean_size": 38.1}}}]}